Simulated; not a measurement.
{"material": "P2₁/c Ba₃As₁₄(010) on R3m BaTiO₃(11-20)", "family": "junctions of semiconductors and insulators", "design": {"substrate": "BaTiO3 R3m", "film": "Ba3As14", "fit": 1}, "method": "One abrupt interface between two stoichiometric slabs in vacuum, at 0 K, with the film strained to the substrate. Indices are on the axes of each space group's standard setting. Each crystal was relaxed beforehand in r²SCAN+rVV10 in VASP. The learned potential PET-MAD ranked its faces and endings, and with D3 chose the arrangement, and but for magnetic metals and some other magnets set the film's thinning and inner displacements and each slab's far face, which DFT holds as they are. r²SCAN+rVV10 in our DFT code (PAW, 480 eV, dipole correction) relaxed up to 6 Å on each side of the interface, and the same atoms of each slab alone, for up to three pairs of endings. The values are those of the pair with the highest work of separation less the cost of its two cuts, which is the potential's less what the bare slabs gain in DFT. Band edges are those of the unstrained bulk crystals in HSE06, plus any spin–orbit shift from r²SCAN in VASP, lined up by the atoms' potentials in each slab's middle, and followed to the interface along any field there.", "check_against_measurements": {"summary": "The valence offsets were compared with published measurements on 103 pairs, whatever face was measured, and the conduction offsets on 40, many of them derived from measured gaps. They were 0.91 and 0.93 eV off (root mean square). Half of the valence offsets were within 0.38 eV, but 19 missed by over 1 eV, and the worst by 3.9 eV. Sorted afterwards, those with a face that is said to be made neutral by a partly filled plane, or with a warning of a field, did no better than predicting no change, and those with a gap of over 6 eV were about 1.2 eV off. The work and the dipole are unchecked. About a fifth of the library was added after this comparison: most of its magnets, ordered alloys and semimetals, every crystal of over 24 atoms, and those with Pr, Nd or a noble gas.", "properties": {"valence offset": {"bar": "missed, with a mean error in a change of 0.92 eV, against a bar of 0.35 and 1.76 for predicting no change", "least_change_taken_as_resolved": "0.95 eV"}, "conduction offset": {"bar": "missed, with a mean error in a change of 0.70 eV, against a bar of 0.35 and 1.42 for predicting no change", "least_change_taken_as_resolved": "0.95 eV"}}}, "warnings": ["Only those faces of Ba₃As₁₄ that have small cells were tried, so it may have one of lower energy.", "Nothing tests how far the two crystals would react in time, or whether this interface could be grown. Other faces, endings or oxygen contents can give very different values."], "caution": "Some of these results are doubtful; see the notes after them.", "substrate": {"formula": "BaTiO3", "space_group": "R3m", "lattice_lengths_A": [5.654, 5.654, 6.944], "face": "(11-20)", "cells_in_the_ending": 1, "outer_planes_before_relaxing": "O, BaTiO at 1.4 Å, O₂ at 2.8 Å (the cut goes through a plane of O₂, and leaves it partly filled, with O)", "on_the_relaxed_bare_face": "each element's outermost atom lies at a depth of 0.0 Å for O, 1.0 Å for Ba and 1.2 Å for Ti", "hse06_gap_eV": 3.67, "r2scan_rvv10_gap_without_spin_orbit_coupling_eV": 2.6, "spin_orbit_coupling_included": true, "bare_ionisation_energy_eV": 7.01, "bare_electron_affinity_eV": 3.34}, "film": {"formula": "Ba3As14", "space_group": "P2_1/c", "lattice_lengths_A": [6.878, 13.681, 12.175], "face": "(010)", "cells_in_the_ending": 1, "outer_planes_before_relaxing": "As, As at 0.8 Å, As at 1.3 Å, BaAs at 1.8 Å (the cut goes through a plane of As₂, and leaves it partly filled, with As)", "on_the_relaxed_bare_face": "each element's outermost atom lies at a depth of 0.0 Å for As and 2.1 Å for Ba", "note": "The lattice lengths are the unstrained crystal's, and the bare levels the strained film's.", "hse06_gap_eV": 1.76, "r2scan_rvv10_gap_without_spin_orbit_coupling_eV": 1.4, "spin_orbit_coupling_included": true, "bare_ionisation_energy_eV": 5.5, "bare_electron_affinity_eV": 3.74}, "fit": "1 cell of Ba₃As₁₄(010) on 3 of BaTiO₃(11-20), with [100] along [2-201], in 68.0 Å² and 173 atoms; the film is strained by +0.7% and −2.5% in the plane and +1.0% along its normal", "values": {"valence_offset_eV": 2.03, "conduction_offset_eV": 0.13, "work_of_separation_J_per_m2": 0.29, "shortest_distance_across_A": 1.78, "interface_dipole_eV": 0.52, "alignment": "between types I and II, as the two conduction edges are nearly level"}, "standard_errors": {}, "definitions": {"valence_offset_eV": "The film's valence edge less the substrate's.", "conduction_offset_eV": "The film's conduction edge less the substrate's.", "work_of_separation_J_per_m2": "The energy to part the interface into two relaxed slabs, with the film still strained.", "shortest_distance_across_A": "The shortest distance between an atom of the substrate and one of the film.", "interface_dipole_eV": "How far joining raises the film's levels against the substrate's, from where a common vacuum level puts them."}, "search": ["the learned potential PET-MAD, with D3's dispersion, relaxed 32 placings, and has a work of separation of 0.61 J/m² for this one", "BaTiO₃ ends, before relaxing and in one cell of its face, in O, BaTiO at 1.4 Å, O₂ at 2.8 Å (the cut goes through a plane of O₂, and leaves it partly filled, with O)", "Ba₃As₁₄ ends, before relaxing and in one cell of its face, in As, As at 0.8 Å, As at 1.3 Å, BaAs at 1.8 Å (the cut goes through a plane of As₂, and leaves it partly filled, with As)"], "other_endings": [], "bonding": "shortest distance across 1.78 Å (As–O, the film's atom first); contacts within 1.17 times their covalent radii and 0.7 Å of both atoms' shortest: As–O 1.5 per nm² at 1.78 Å, Ba–O 1.5 per nm² at 2.44 Å, As–Ba 2.9 per nm² at 3.41–3.62 Å", "structure": {"cell_A": [[-3.986, 5.664, 0.0], [-8.018, -5.664, 0.0], [0.0, 0.0, 64.0]], "symbols": "O Ba Ti O O O Ba Ti O O O Ba Ti O O O Ba Ti O O O Ba Ti O O O Ba Ti O O O Ba Ti O O O Ba Ti O O O Ba Ti O O O Ba Ti O O O Ba Ti O O O Ba Ti O O O Ba Ti O O O Ba Ti O O O Ba Ti O O O Ba Ti O O O Ba Ti O O O Ba Ti O O O Ba Ti O O O Ba Ti O O O Ba Ti O O As As As Ba As As As As Ba As As As As Ba As As As As As As Ba As As As As Ba As As As As Ba As As As As As As Ba As As As As Ba As As As As Ba As As As As As As Ba As As As As Ba As As As As Ba As As As", "substrate_atoms": 105, "positions_from_the_learned_potential_A": [[-2.04, -1.43, 7.63], [-4.01, 5.64, 8.67], [-6.0, 3.03, 8.89], [-4.04, 2.67, 8.81], [-6.03, 4.16, 10.3], [-6.05, 1.24, 10.15], [-4.0, 2.82, 11.66], [-5.95, 0.08, 11.61], [-0.08, -0.05, 11.61], [-6.04, 1.34, 13.03], [-6.03, 4.17, 13.06], [-3.99, 5.66, 14.46], [-5.96, 2.89, 14.46], [-4.06, 2.77, 14.46], [-6.03, 4.17, 15.86], [-6.04, 1.34, 15.89], [-4.0, 2.83, 17.29], [-5.96, 0.05, 17.29], [-4.05, 5.6, 17.29], [-6.04, 1.34, 18.68], [-6.03, 4.17, 18.72], [-3.99, 5.66, 20.11], [-5.96, 2.89, 20.11], [-4.06, 2.77, 20.11], [-6.03, 4.16, 21.54], [-6.04, 1.33, 21.62], [-3.99, 2.79, 22.92], [-5.97, 0.03, 22.95], [-4.06, 5.58, 22.99], [-6.08, 1.19, 24.5], [-6.02, 4.11, 24.37], [-3.99, 5.55, 25.91], [-5.95, 2.88, 25.68], [-4.08, 2.57, 25.76], [-6.05, 3.95, 27.14], [-10.04, -1.43, 7.63], [-8.02, -0.02, 8.67], [-10.02, -2.63, 8.89], [-8.06, -3.0, 8.81], [-10.05, -1.51, 10.3], [-2.04, 1.24, 10.15], [-8.01, -2.84, 11.66], [-1.94, 0.08, 11.61], [-8.08, -0.05, 11.61], [-2.04, 1.34, 13.03], [-10.05, -1.49, 13.06], [-8.01, -0.0, 14.46], [-9.97, -2.78, 14.46], [-8.08, -2.89, 14.46], [-10.05, -1.49, 15.86], [-2.04, 1.34, 15.89], [-8.01, -2.84, 17.29], [-1.96, 0.05, 17.29], [-8.07, -0.06, 17.29], [-2.04, 1.34, 18.68], [-10.05, -1.49, 18.72], [-8.01, -0.0, 20.11], [-9.97, -2.78, 20.11], [-8.08, -2.89, 20.11], [-10.05, -1.49, 21.54], [-2.04, 1.34, 21.61], [-8.03, -2.88, 22.9], [-1.94, 0.04, 22.95], [-8.08, -0.09, 23.0], [-2.04, 1.19, 24.46], [-10.06, -1.54, 24.32], [-8.07, -0.11, 25.98], [-9.97, -2.74, 25.69], [-8.04, -3.01, 25.72], [-10.09, -1.62, 27.01], [-6.04, -1.43, 7.63], [-4.02, -0.02, 8.67], [-6.01, -2.63, 8.89], [-8.04, 2.67, 8.81], [-6.05, -1.51, 10.3], [-10.05, 1.24, 10.15], [-8.0, 2.82, 11.66], [-9.95, 0.08, 11.61], [-4.08, -0.05, 11.61], [-10.04, 1.34, 13.03], [-6.05, -1.49, 13.06], [-4.0, -0.0, 14.46], [-5.97, -2.78, 14.46], [-8.06, 2.77, 14.46], [-6.05, -1.49, 15.86], [-10.04, 1.34, 15.89], [-8.0, 2.83, 17.29], [-9.97, 0.05, 17.29], [-4.07, -0.06, 17.29], [-10.04, 1.34, 18.68], [-6.05, -1.49, 18.72], [-4.0, -0.0, 20.11], [-5.97, -2.78, 20.11], [-8.06, 2.77, 20.11], [-6.05, -1.49, 21.53], [-10.03, 1.33, 21.62], [-7.99, 2.78, 22.9], [-9.95, -0.0, 22.93], [-4.09, -0.09, 23.01], [-10.06, 1.23, 24.47], [-6.04, -1.57, 24.32], [-4.0, -0.13, 25.78], [-6.01, -2.83, 25.56], [-8.11, 2.63, 25.77], [-6.06, -1.48, 27.0], [-3.28, 3.16, 56.37], [-3.49, 0.93, 55.43], [-5.88, 0.79, 54.99], [-8.95, -1.69, 54.27], [-4.46, 4.39, 54.74], [-6.14, 2.83, 53.81], [-2.56, 1.41, 53.19], [-9.79, 0.88, 52.43], [-4.72, -0.84, 52.32], [-4.04, 3.18, 52.51], [-7.13, -3.01, 51.6], [-7.55, 0.93, 51.33], [-9.35, -0.61, 50.46], [-1.07, 0.22, 50.28], [-7.61, 2.83, 49.88], [-6.01, -2.77, 49.43], [-4.27, 0.65, 49.37], [-10.27, 0.63, 48.61], [-3.99, 2.9, 48.54], [-9.62, -2.84, 48.08], [-7.08, 0.22, 47.69], [-3.33, -0.6, 47.53], [-1.54, 0.93, 46.63], [-5.06, 2.62, 46.36], [-5.84, -2.49, 45.56], [-10.78, -0.84, 45.53], [-3.74, 0.8, 45.5], [-8.49, 1.37, 44.7], [-8.03, -2.61, 44.41], [-6.23, -1.08, 43.54], [-6.47, 3.76, 43.36], [-7.96, -4.52, 42.97], [-9.55, 1.09, 42.51], [-3.27, 3.33, 42.46], [-5.29, -2.32, 41.68], [-3.55, 1.09, 41.62], [-5.94, 1.15, 41.18], [-8.49, -1.9, 40.78], [-4.21, 4.58, 40.62], [-6.01, 3.05, 39.74], [-2.48, 1.38, 39.44], [-9.73, 0.81, 38.65], [-4.77, -0.84, 38.62], [-3.83, 3.18, 38.58], [-7.07, -3.05, 37.79], [-7.53, 0.94, 37.51], [-9.33, -0.61, 36.63], [-1.07, 0.22, 36.46], [-7.61, 2.83, 36.06], [-6.01, -2.77, 35.6], [-4.27, 0.65, 35.55], [-10.27, 0.63, 34.79], [-3.99, 2.9, 34.72], [-9.62, -2.84, 34.26], [-7.05, 0.27, 33.93], [-3.37, -0.66, 33.72], [-1.56, 0.87, 32.87], [-5.02, 2.62, 32.49], [-6.55, -2.45, 31.91], [-10.7, -0.67, 31.9], [-3.75, 0.76, 31.7], [-8.68, 1.87, 31.08], [-8.52, -2.88, 30.49], [-7.06, -0.93, 30.0], [-6.24, 3.99, 29.66], [-7.97, -4.77, 29.12], [-9.59, 1.34, 28.84], [-5.36, -1.92, 28.62]], "relaxed_positions_A": [[-2.04, -1.43, 7.63], [-4.01, 5.64, 8.67], [-6.0, 3.03, 8.89], [-4.04, 2.67, 8.81], [-6.03, 4.16, 10.3], [-6.05, 1.24, 10.15], [-4.0, 2.82, 11.66], [-5.95, 0.08, 11.61], [-0.08, -0.05, 11.61], [-6.04, 1.34, 13.03], [-6.03, 4.17, 13.06], [-3.99, 5.66, 14.46], [-5.96, 2.89, 14.46], [-4.06, 2.77, 14.46], [-6.03, 4.17, 15.86], [-6.04, 1.34, 15.89], [-4.0, 2.83, 17.29], [-5.96, 0.05, 17.29], [-4.05, 5.6, 17.29], [-6.04, 1.34, 18.68], [-6.03, 4.17, 18.72], [-3.99, 5.66, 20.11], [-5.96, 2.89, 20.11], [-4.06, 2.77, 20.11], [-6.02, 4.19, 21.54], [-6.03, 1.36, 21.61], [-4.0, 2.78, 22.92], [-6.03, 0.01, 22.91], [-4.01, 5.6, 22.98], [-6.06, 1.22, 24.54], [-6.01, 4.11, 24.37], [-4.01, 5.56, 25.84], [-5.94, 2.87, 25.66], [-4.05, 2.62, 25.76], [-6.05, 3.96, 27.15], [-10.04, -1.43, 7.63], [-8.02, -0.02, 8.67], [-10.02, -2.63, 8.89], [-8.06, -3.0, 8.81], [-10.05, -1.51, 10.3], [-2.04, 1.24, 10.15], [-8.01, -2.84, 11.66], [-1.94, 0.08, 11.61], [-8.08, -0.05, 11.61], [-2.04, 1.34, 13.03], [-10.05, -1.49, 13.06], [-8.01, -0.0, 14.46], [-9.97, -2.78, 14.46], [-8.08, -2.89, 14.46], [-10.05, -1.49, 15.86], [-2.04, 1.34, 15.89], [-8.01, -2.84, 17.29], [-1.96, 0.05, 17.29], [-8.07, -0.06, 17.29], [-2.04, 1.34, 18.68], [-10.05, -1.49, 18.72], [-8.01, -0.0, 20.11], [-9.97, -2.78, 20.11], [-8.08, -2.89, 20.11], [-10.03, -1.46, 21.53], [-2.03, 1.36, 21.6], [-8.04, -2.89, 22.91], [-2.0, 0.04, 22.93], [-8.04, -0.06, 23.0], [-2.02, 1.21, 24.48], [-10.04, -1.53, 24.32], [-8.06, -0.09, 25.89], [-9.98, -2.71, 25.7], [-8.03, -2.98, 25.75], [-10.08, -1.55, 27.0], [-6.04, -1.43, 7.63], [-4.02, -0.02, 8.67], [-6.01, -2.63, 8.89], [-8.04, 2.67, 8.81], [-6.05, -1.51, 10.3], [-10.05, 1.24, 10.15], [-8.0, 2.82, 11.66], [-9.95, 0.08, 11.61], [-4.08, -0.05, 11.61], [-10.04, 1.34, 13.03], [-6.05, -1.49, 13.06], [-4.0, -0.0, 14.46], [-5.97, -2.78, 14.46], [-8.06, 2.77, 14.46], [-6.05, -1.49, 15.86], [-10.04, 1.34, 15.89], [-8.0, 2.83, 17.29], [-9.97, 0.05, 17.29], [-4.07, -0.06, 17.29], [-10.04, 1.34, 18.68], [-6.05, -1.49, 18.72], [-4.0, -0.0, 20.11], [-5.97, -2.78, 20.11], [-8.06, 2.77, 20.11], [-6.03, -1.46, 21.55], [-10.03, 1.36, 21.61], [-7.99, 2.78, 22.9], [-10.02, -0.02, 22.89], [-4.04, -0.06, 23.01], [-10.05, 1.26, 24.5], [-6.03, -1.55, 24.33], [-3.98, -0.11, 25.75], [-6.01, -2.83, 25.56], [-8.11, 2.66, 25.79], [-6.05, -1.44, 27.05], [-3.3, 3.13, 56.4], [-3.51, 0.89, 55.46], [-5.9, 0.75, 55.02], [-8.97, -1.73, 54.3], [-4.48, 4.35, 54.77], [-6.16, 2.79, 53.85], [-2.58, 1.37, 53.23], [-9.81, 0.84, 52.46], [-4.74, -0.87, 52.36], [-4.06, 3.14, 52.54], [-7.15, -3.05, 51.63], [-7.57, 0.89, 51.36], [-9.37, -0.65, 50.5], [-1.09, 0.18, 50.32], [-7.63, 2.8, 49.92], [-6.03, -2.81, 49.46], [-4.29, 0.61, 49.4], [-10.29, 0.59, 48.64], [-4.01, 2.86, 48.58], [-9.64, -2.87, 48.12], [-7.1, 0.18, 47.72], [-3.35, -0.64, 47.56], [-1.56, 0.9, 46.66], [-5.08, 2.58, 46.39], [-5.86, -2.52, 45.6], [-10.8, -0.88, 45.56], [-3.76, 0.76, 45.54], [-8.51, 1.34, 44.74], [-8.05, -2.65, 44.45], [-6.25, -1.12, 43.57], [-6.49, 3.72, 43.39], [-7.98, -4.55, 43.0], [-9.57, 1.05, 42.55], [-3.29, 3.3, 42.5], [-5.31, -2.36, 41.72], [-3.57, 1.05, 41.66], [-5.96, 1.11, 41.21], [-8.51, -1.94, 40.82], [-4.23, 4.55, 40.65], [-6.03, 3.01, 39.77], [-2.5, 1.34, 39.47], [-9.75, 0.77, 38.69], [-4.79, -0.88, 38.65], [-3.85, 3.14, 38.62], [-7.09, -3.09, 37.83], [-7.55, 0.9, 37.54], [-9.35, -0.64, 36.67], [-1.09, 0.18, 36.5], [-7.63, 2.8, 36.09], [-6.03, -2.81, 35.64], [-4.29, 0.61, 35.58], [-10.29, 0.59, 34.82], [-4.01, 2.86, 34.75], [-9.64, -2.87, 34.29], [-7.06, 0.24, 33.91], [-3.42, -0.68, 33.74], [-1.62, 0.84, 32.86], [-5.05, 2.64, 32.54], [-6.44, -2.47, 31.94], [-10.68, -0.7, 31.87], [-3.81, 0.77, 31.71], [-8.56, 1.85, 31.1], [-8.44, -2.97, 30.55], [-7.09, -0.94, 30.09], [-6.18, 4.01, 29.58], [-7.88, -4.76, 29.09], [-9.49, 1.35, 28.88], [-5.37, -1.87, 28.64]], "largest_force_eV_per_A": 0.039}, "notes_on_the_results": {"warnings": ["The slab of BaTiO₃ carries a field, by which its levels are put 0.18 eV lower at the interface than in its middle. The values are less sure for that.", "BaTiO₃'s bare levels, and so the dipole, are those of its partly filled plane, and may be far from a real surface's. So may the line-up, where the crystals hardly bond.", "Ba₃As₁₄'s bare levels, and so the dipole, are those of its partly filled plane, and may be far from a real surface's. So may the line-up, where the crystals hardly bond.", "The joined cell has next to no gap in r²SCAN, so the offsets depend on how the states there are filled."]}, "run_times": ["structure search with the learned potential PET-MAD and D3 (173 atoms): 396 s on 16 vCPUs (Intel Xeon).", "r²SCAN+rVV10 potentials and edges of a bulk crystal in our DFT code, 2 runs (5 to 34 atoms): 8 to 16 s each on 16 vCPUs (AMD EPYC, Intel Xeon).", "HSE06 band edges of a bulk crystal in our DFT code (5 atoms): 6 s on 16 vCPUs (AMD EPYC).", "HSE06 band edges of a bulk crystal in our DFT code (34 atoms): 66 s on 60 vCPUs (Intel Xeon).", "r²SCAN+rVV10 relaxation of a slab in our DFT code, 3 runs (68 to 173 atoms): 67 to 2,265 s each on 16 vCPUs (Intel Xeon).", "r²SCAN+rVV10 single point of a slab in our DFT code, 3 runs (68 to 173 atoms): 100 to 684 s each on 16 vCPUs (Intel Xeon)."]}